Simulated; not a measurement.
{"material": "C2/m As₂Te₃(201) on I-4 ZnIn₂Te₄(100)", "family": "junctions of semiconductors and insulators", "design": {"substrate": "ZnIn2Te4", "film": "As2Te3", "fit": 1}, "method": "One abrupt interface between two stoichiometric slabs in vacuum, at 0 K, with the film strained to the substrate. Indices are on the axes of each space group's standard setting. Each crystal was relaxed beforehand in r²SCAN+rVV10 in VASP. The learned potential PET-MAD ranked its faces and endings, and with D3 chose the arrangement, and but for magnetic metals and some other magnets set the film's thinning and inner displacements and each slab's far face, which DFT holds as they are. r²SCAN+rVV10 in our DFT code (PAW, 480 eV, dipole correction) relaxed up to 6 Å on each side of the interface, and the same atoms of each slab alone, for up to three pairs of endings. The values are those of the pair with the highest work of separation less the cost of its two cuts, which is the potential's less what the bare slabs gain in DFT. Band edges are those of the unstrained bulk crystals in HSE06, plus any spin–orbit shift from r²SCAN in VASP, lined up by the atoms' potentials in each slab's middle, and followed to the interface along any field there.", "check_against_measurements": {"summary": "The valence offsets were compared with published measurements on 103 pairs, whatever face was measured, and the conduction offsets on 40, many of them derived from measured gaps. They were 0.91 and 0.93 eV off (root mean square). Half of the valence offsets were within 0.38 eV, but 19 missed by over 1 eV, and the worst by 3.9 eV. Sorted afterwards, those with a face that is said to be made neutral by a partly filled plane, or with a warning of a field, did no better than predicting no change, and those with a gap of over 6 eV were about 1.2 eV off. The work and the dipole are unchecked. About a fifth of the library was added after this comparison: most of its magnets, ordered alloys and semimetals, every crystal of over 24 atoms, and those with Pr, Nd or a noble gas.", "properties": {"valence offset": {"bar": "missed, with a mean error in a change of 0.92 eV, against a bar of 0.35 and 1.76 for predicting no change", "least_change_taken_as_resolved": "0.95 eV"}, "conduction offset": {"bar": "missed, with a mean error in a change of 0.70 eV, against a bar of 0.35 and 1.42 for predicting no change", "least_change_taken_as_resolved": "0.95 eV"}}}, "known_limit": "Our DFT code often warns that a k-mesh, which is shifted off Γ, lacks the crystal's symmetry. For 107 bulk crystals with that warning, the HSE06 gaps were within 0.1 eV of VASP's. Its effect on the slabs is untested.", "warnings": ["Spin–orbit coupling may close or invert As₂Te₃'s gap, which these edges don't allow for, so they may be out by a few tenths of an eV.", "Nothing tests how far the two crystals would react in time, or whether this interface could be grown. Other faces, endings or oxygen contents can give very different values."], "caution": "Some of these results are doubtful; see the notes after them.", "substrate": {"formula": "ZnIn2Te4", "space_group": "I-4", "lattice_lengths_A": [6.153, 6.153, 12.383], "face": "(100)", "cells_in_the_ending": 1, "outer_planes_before_relaxing": "Te₂, ZnIn₂ at 1.8 Å (the cut goes through a plane of Te₃, and leaves it partly filled, with Te₂)", "on_the_relaxed_bare_face": "each element's outermost atom lies at a depth of 0.0 Å for Te, 1.5 Å for In and 2.2 Å for Zn", "hse06_gap_eV": 1.45, "r2scan_rvv10_gap_without_spin_orbit_coupling_eV": 1.36, "spin_orbit_coupling_included": true, "bare_ionisation_energy_eV": 5.77, "bare_electron_affinity_eV": 4.32}, "film": {"formula": "As2Te3", "space_group": "C2/m", "lattice_lengths_A": [14.653, 4.022, 10.022], "face": "(201)", "cells_in_the_ending": 1, "outer_planes_before_relaxing": "Te, Te at 0.6 Å, AsTe at 1.3 Å, As at 1.9 Å", "on_the_relaxed_bare_face": "each element's outermost atom lies at a depth of 0.0 Å for Te and 1.4 Å for As", "note": "The lattice lengths are the unstrained crystal's, and the bare levels the strained film's.", "hse06_gap_eV": 0.67, "r2scan_rvv10_gap_without_spin_orbit_coupling_eV": 0.57, "spin_orbit_coupling_included": true, "bare_ionisation_energy_eV": 5.02, "bare_electron_affinity_eV": 4.36}, "fit": "3 cells of As₂Te₃(201) on 2 of ZnIn₂Te₄(100), with [010] along [010], in 152.4 Å² and 232 atoms; the film is strained by +2.0% and −3.9% in the plane and +0.0% along its normal", "values": {"valence_offset_eV": 0.3, "conduction_offset_eV": -0.48, "work_of_separation_J_per_m2": 0.28, "shortest_distance_across_A": 2.84, "interface_dipole_eV": -0.44, "alignment": "straddling (type I), with the lower conduction edge in As₂Te₃ and the higher valence edge in As₂Te₃"}, "standard_errors": {}, "definitions": {"valence_offset_eV": "The film's valence edge less the substrate's.", "conduction_offset_eV": "The film's conduction edge less the substrate's.", "work_of_separation_J_per_m2": "The energy to part the interface into two relaxed slabs, with the film still strained.", "shortest_distance_across_A": "The shortest distance between an atom of the substrate and one of the film.", "interface_dipole_eV": "How far joining raises the film's levels against the substrate's, from where a common vacuum level puts them."}, "search": ["the learned potential PET-MAD, with D3's dispersion, relaxed 32 placings, and has a work of separation of 0.29 J/m² for this one", "ZnIn₂Te₄ ends, before relaxing and in one cell of its face, in Te₂, ZnIn₂ at 1.8 Å (the cut goes through a plane of Te₃, and leaves it partly filled, with Te₂)", "As₂Te₃ ends, before relaxing and in one cell of its face, in Te, Te at 0.6 Å, AsTe at 1.3 Å, As at 1.9 Å"], "other_endings": [], "bonding": "shortest distance across 2.84 Å (As–Te, the film's atom first); contacts within 1.17 times their covalent radii and 0.7 Å of both atoms' shortest: As–Te 1.3 per nm² at 2.84–3.00 Å, Te–In 1.3 per nm² at 2.88–2.89 Å", "structure": {"cell_A": [[-12.306, 0.0, 0.0], [-6.153, -12.383, 0.0], [0.0, 0.0, 61.44]], "symbols": "Te Te Zn In In Te Te Te Te Zn In In Te Te Te Te Zn In In Te Te Te Te Zn In In Te Te Te Te Zn In In Te Te Te Te Zn In In Te Te Te Te Zn In In Te Te Te Te Zn In In Te Te Te Te Zn In In Te Te Te Te Zn In In Te Te Te Te Zn In In Te Te Te Te Zn In In Te Te Te Te Zn In In Te Te Te Te Zn In In Te Te Te Te Zn In In Te Te Te Te Zn In In Te Te Te Te As Te As As Te As Te Te Te Te As Te As As Te As Te Te Te Te As Te As As Te As Te Te Te Te As Te As As Te As Te Te Te Te As Te As As Te As Te Te Te Te As Te As As Te As Te Te Te Te As Te As As Te As Te Te Te Te As Te As As Te As Te Te Te Te As Te As As Te As Te Te Te Te As Te As As Te As Te Te Te Te As Te As As Te As Te Te Te Te As Te As As Te As Te Te", "substrate_atoms": 112, "positions_from_the_learned_potential_A": [[-7.63, -1.48, 6.83], [-10.68, -4.81, 6.9], [-9.63, -5.72, 8.99], [-8.8, -0.51, 9.05], [-6.12, -3.2, 8.4], [-10.86, -7.82, 9.98], [-7.46, -10.71, 10.11], [-7.82, -4.46, 10.34], [-10.82, -1.71, 10.44], [-12.3, -12.35, 11.78], [-6.16, -6.2, 11.77], [-9.25, -9.27, 11.77], [-7.78, -1.64, 13.08], [-10.54, -4.55, 13.21], [-11.0, -10.75, 13.39], [-7.6, -7.83, 13.53], [-9.23, -6.19, 14.84], [-9.23, -0.0, 14.84], [-6.15, -3.1, 14.84], [-10.86, -7.83, 16.15], [-7.46, -10.75, 16.29], [-7.92, -4.55, 16.47], [-10.68, -1.64, 16.61], [-6.15, -0.0, 17.92], [-6.15, -6.19, 17.92], [-9.23, -9.29, 17.92], [-7.78, -1.64, 19.23], [-10.54, -4.55, 19.37], [-11.0, -10.75, 19.55], [-7.6, -7.83, 19.68], [-9.23, -6.19, 21.0], [-9.23, -0.0, 21.0], [-6.15, -3.1, 21.0], [-10.86, -7.83, 22.31], [-7.46, -10.75, 22.44], [-7.92, -4.55, 22.62], [-10.68, -1.64, 22.76], [-6.15, -0.0, 24.07], [-6.15, -6.19, 24.07], [-9.23, -9.29, 24.07], [-7.78, -1.64, 25.38], [-10.54, -4.55, 25.52], [-11.0, -10.75, 25.7], [-7.6, -7.83, 25.84], [-9.16, -6.12, 27.19], [-9.31, -0.1, 27.1], [-6.15, -3.1, 27.14], [-10.81, -7.56, 28.69], [-7.57, -10.66, 28.45], [-7.84, -4.49, 28.91], [-10.72, -1.71, 28.94], [-12.04, -11.92, 29.66], [-12.55, -6.15, 30.42], [-9.24, -9.25, 30.29], [-10.91, -10.91, 31.68], [-7.1, -8.19, 31.83], [-1.48, -1.48, 6.83], [-4.53, -4.81, 6.9], [-3.47, -5.72, 8.99], [-2.65, -0.51, 9.05], [-12.27, -3.2, 8.4], [-4.7, -7.82, 9.98], [-13.62, -10.71, 10.11], [-13.97, -4.46, 10.34], [-4.67, -1.71, 10.44], [-6.15, -12.35, 11.78], [-12.32, -6.2, 11.77], [-15.4, -9.27, 11.77], [-1.63, -1.64, 13.08], [-4.39, -4.55, 13.21], [-17.15, -10.75, 13.39], [-13.75, -7.83, 13.53], [-15.38, -6.19, 14.84], [-3.08, -0.0, 14.84], [-12.31, -3.1, 14.84], [-4.71, -7.83, 16.15], [-13.62, -10.75, 16.29], [-14.07, -4.55, 16.47], [-4.52, -1.64, 16.61], [-12.31, -0.0, 17.92], [-12.31, -6.19, 17.92], [-15.38, -9.29, 17.92], [-1.63, -1.64, 19.23], [-4.39, -4.55, 19.37], [-17.15, -10.75, 19.55], [-13.75, -7.83, 19.68], [-15.38, -6.19, 21.0], [-3.08, -0.0, 21.0], [-12.31, -3.1, 21.0], [-4.71, -7.83, 22.31], [-13.62, -10.75, 22.44], [-14.07, -4.55, 22.62], [-4.52, -1.64, 22.76], [-12.31, -0.0, 24.07], [-12.31, -6.19, 24.07], [-15.38, -9.29, 24.07], [-1.63, -1.64, 25.38], [-4.39, -4.55, 25.52], [-17.15, -10.75, 25.7], [-13.75, -7.83, 25.84], [-15.35, -6.17, 27.13], [-3.11, -0.05, 27.12], [-12.34, -3.14, 27.14], [-4.78, -7.68, 28.4], [-13.76, -10.64, 28.3], [-14.15, -4.49, 28.83], [-4.56, -1.65, 28.95], [-18.2, -12.03, 29.8], [-5.97, -6.05, 30.37], [-15.61, -9.4, 30.02], [-16.87, -11.1, 31.73], [-14.0, -8.08, 31.85], [-2.09, -0.93, 54.61], [-12.35, -4.3, 54.07], [-12.35, -11.1, 53.24], [-14.42, -7.8, 53.3], [-12.36, -1.89, 52.77], [-14.41, -4.95, 52.21], [-14.4, -11.55, 51.54], [-12.35, -8.14, 51.52], [-2.1, -2.56, 50.91], [-12.35, -5.82, 50.29], [-14.41, -8.88, 48.98], [-12.35, -12.16, 48.33], [-14.41, -6.55, 47.75], [-12.35, -3.16, 47.58], [-12.36, -9.74, 47.06], [-12.36, -0.43, 46.5], [-12.36, -7.01, 45.98], [-2.1, -3.62, 45.8], [-14.41, -10.39, 45.23], [-2.1, -1.29, 44.58], [-12.36, -4.43, 43.3], [-14.4, -7.71, 42.65], [-12.36, -2.11, 42.07], [-12.35, -11.1, 41.9], [-14.41, -5.29, 41.38], [-12.36, -8.37, 40.82], [-2.1, -2.57, 40.3], [-14.4, -11.55, 40.12], [-12.36, -5.95, 39.55], [-14.4, -9.23, 38.9], [-12.32, -12.35, 37.59], [-12.52, -3.31, 36.74], [-12.37, -9.96, 36.5], [-14.52, -6.64, 35.63], [-12.36, -0.73, 35.59], [-2.09, -3.7, 34.91], [-14.39, -10.42, 34.68], [-12.15, -7.01, 34.34], [-2.06, -1.19, 33.7], [-12.12, -4.73, 32.92], [-10.29, -0.93, 54.61], [-8.25, -4.3, 54.07], [-8.24, -11.1, 53.24], [-10.31, -7.8, 53.3], [-8.26, -1.89, 52.77], [-10.31, -4.95, 52.21], [-10.29, -11.55, 51.54], [-8.25, -8.14, 51.52], [-10.3, -2.56, 50.91], [-8.25, -5.82, 50.29], [-10.31, -8.88, 48.98], [-8.25, -12.16, 48.33], [-10.31, -6.55, 47.75], [-8.25, -3.16, 47.58], [-8.26, -9.74, 47.06], [-8.25, -0.43, 46.5], [-8.26, -7.01, 45.98], [-10.3, -3.62, 45.8], [-10.31, -10.39, 45.23], [-10.3, -1.29, 44.58], [-8.26, -4.43, 43.3], [-10.3, -7.71, 42.65], [-8.26, -2.11, 42.07], [-8.25, -11.1, 41.9], [-10.31, -5.29, 41.38], [-8.25, -8.37, 40.82], [-10.31, -2.57, 40.3], [-10.3, -11.55, 40.12], [-8.25, -5.95, 39.55], [-10.3, -9.23, 38.9], [-2.09, -0.01, 37.62], [-8.07, -3.34, 36.75], [-8.21, -9.96, 36.63], [-10.44, -6.55, 36.25], [-8.19, -0.77, 35.59], [-10.14, -3.87, 35.01], [-10.23, -10.22, 34.82], [-8.25, -7.02, 34.11], [-10.24, -1.43, 33.77], [-8.34, -4.61, 33.02], [-6.19, -0.93, 54.61], [-4.15, -4.3, 54.07], [-16.45, -11.1, 53.24], [-6.21, -7.8, 53.3], [-4.15, -1.89, 52.77], [-6.21, -4.95, 52.21], [-6.19, -11.55, 51.54], [-4.15, -8.14, 51.52], [-6.2, -2.56, 50.91], [-4.14, -5.82, 50.29], [-6.2, -8.88, 48.98], [-16.46, -12.16, 48.33], [-6.21, -6.55, 47.75], [-4.15, -3.16, 47.58], [-16.46, -9.74, 47.06], [-4.15, -0.43, 46.5], [-4.15, -7.01, 45.98], [-6.2, -3.62, 45.8], [-6.2, -10.39, 45.23], [-6.2, -1.29, 44.58], [-4.15, -4.43, 43.3], [-6.2, -7.71, 42.65], [-4.15, -2.11, 42.07], [-16.45, -11.1, 41.9], [-6.2, -5.29, 41.38], [-16.46, -8.37, 40.82], [-6.21, -2.57, 40.3], [-6.2, -11.55, 40.12], [-4.15, -5.95, 39.55], [-6.2, -9.23, 38.9], [-10.29, -0.03, 37.61], [-4.11, -3.29, 36.67], [-16.44, -10.04, 36.47], [-6.14, -6.71, 35.67], [-4.16, -0.7, 35.56], [-6.2, -3.92, 34.76], [-6.25, -10.36, 34.75], [-3.85, -7.13, 33.57], [-6.21, -1.29, 33.69], [-4.28, -4.79, 32.39]], "relaxed_positions_A": [[-7.63, -1.48, 6.83], [-10.68, -4.81, 6.9], [-9.63, -5.72, 8.99], [-8.8, -0.51, 9.05], [-6.12, -3.2, 8.4], [-10.86, -7.82, 9.98], [-7.46, -10.71, 10.11], [-7.82, -4.46, 10.34], [-10.82, -1.71, 10.44], [-12.3, -12.35, 11.78], [-6.16, -6.2, 11.77], [-9.25, -9.27, 11.77], [-7.78, -1.64, 13.08], [-10.54, -4.55, 13.21], [-11.0, -10.75, 13.39], [-7.6, -7.83, 13.53], [-9.23, -6.19, 14.84], [-9.23, 0.0, 14.84], [-6.15, -3.1, 14.84], [-10.86, -7.83, 16.15], [-7.46, -10.75, 16.29], [-7.92, -4.55, 16.47], [-10.68, -1.64, 16.61], [-6.15, 0.0, 17.92], [-6.15, -6.19, 17.92], [-9.23, -9.29, 17.92], [-7.78, -1.64, 19.23], [-10.54, -4.55, 19.37], [-11.0, -10.75, 19.55], [-7.6, -7.83, 19.68], [-9.23, -6.19, 21.0], [-9.23, 0.0, 21.0], [-6.15, -3.1, 21.0], [-10.86, -7.83, 22.31], [-7.46, -10.75, 22.44], [-7.92, -4.55, 22.62], [-10.68, -1.64, 22.76], [-6.15, 0.0, 24.07], [-6.15, -6.19, 24.07], [-9.23, -9.29, 24.07], [-7.78, -1.64, 25.38], [-10.54, -4.55, 25.52], [-11.0, -10.75, 25.7], [-7.6, -7.83, 25.84], [-9.16, -6.11, 27.22], [-9.31, -0.1, 27.12], [-6.15, -3.11, 27.15], [-10.83, -7.56, 28.67], [-7.58, -10.63, 28.45], [-7.83, -4.5, 28.92], [-10.74, -1.72, 28.95], [-12.03, -11.89, 29.65], [-12.56, -6.17, 30.44], [-9.26, -9.23, 30.31], [-10.9, -10.92, 31.67], [-7.08, -8.2, 31.81], [-1.48, -1.48, 6.83], [-4.53, -4.81, 6.9], [-3.47, -5.72, 8.99], [-2.65, -0.51, 9.05], [-12.27, -3.2, 8.4], [-4.7, -7.82, 9.98], [-13.62, -10.71, 10.11], [-13.97, -4.46, 10.34], [-4.67, -1.71, 10.44], [-6.15, -12.35, 11.78], [-12.32, -6.2, 11.77], [-15.4, -9.27, 11.77], [-1.63, -1.64, 13.08], [-4.39, -4.55, 13.21], [-17.15, -10.75, 13.39], [-13.75, -7.83, 13.53], [-15.38, -6.19, 14.84], [-3.08, 0.0, 14.84], [-12.31, -3.1, 14.84], [-4.71, -7.83, 16.15], [-13.62, -10.75, 16.29], [-14.07, -4.55, 16.47], [-4.52, -1.64, 16.61], [-12.31, 0.0, 17.92], [-12.31, -6.19, 17.92], [-15.38, -9.29, 17.92], [-1.63, -1.64, 19.23], [-4.39, -4.55, 19.37], [-17.15, -10.75, 19.55], [-13.75, -7.83, 19.68], [-15.38, -6.19, 21.0], [-3.08, 0.0, 21.0], [-12.31, -3.1, 21.0], [-4.71, -7.83, 22.31], [-13.62, -10.75, 22.44], [-14.07, -4.55, 22.62], [-4.52, -1.64, 22.76], [-12.31, 0.0, 24.07], [-12.31, -6.19, 24.07], [-15.38, -9.29, 24.07], [-1.63, -1.64, 25.38], [-4.39, -4.55, 25.52], [-17.15, -10.75, 25.7], [-13.75, -7.83, 25.84], [-15.35, -6.16, 27.14], [-3.1, -0.05, 27.13], [-12.34, -3.15, 27.14], [-4.79, -7.67, 28.38], [-13.77, -10.63, 28.28], [-14.15, -4.49, 28.83], [-4.57, -1.64, 28.95], [-18.21, -12.01, 29.8], [-5.94, -6.05, 30.39], [-15.61, -9.38, 30.01], [-16.81, -11.14, 31.7], [-13.98, -8.1, 31.85], [-2.09, -0.94, 54.61], [-12.36, -4.32, 54.07], [-12.35, -11.11, 53.24], [-14.42, -7.81, 53.3], [-12.36, -1.9, 52.77], [-14.42, -4.96, 52.21], [-14.4, -11.57, 51.54], [-12.36, -8.15, 51.52], [-2.1, -2.58, 50.91], [-12.35, -5.84, 50.29], [-14.41, -8.9, 48.98], [-12.36, -12.18, 48.33], [-14.42, -6.57, 47.75], [-12.36, -3.18, 47.58], [-12.36, -9.75, 47.06], [-12.36, -0.45, 46.5], [-12.36, -7.03, 45.98], [-2.1, -3.63, 45.8], [-14.41, -10.41, 45.23], [-2.1, -1.3, 44.58], [-12.36, -4.45, 43.3], [-14.41, -7.73, 42.65], [-12.36, -2.12, 42.07], [-12.36, -11.11, 41.9], [-14.41, -5.3, 41.38], [-12.36, -8.39, 40.82], [-2.11, -2.58, 40.3], [-14.41, -11.57, 40.12], [-12.36, -5.96, 39.55], [-14.41, -9.24, 38.9], [-12.33, -12.39, 37.6], [-12.52, -3.28, 36.76], [-12.37, -9.96, 36.57], [-14.52, -6.64, 35.61], [-12.36, -0.72, 35.64], [-2.09, -3.68, 34.91], [-14.4, -10.44, 34.71], [-12.17, -6.99, 34.31], [-2.08, -1.2, 33.73], [-12.12, -4.72, 32.89], [-10.3, -0.94, 54.61], [-8.26, -4.32, 54.07], [-8.25, -11.11, 53.24], [-10.32, -7.81, 53.3], [-8.26, -1.9, 52.77], [-10.32, -4.96, 52.21], [-10.3, -11.57, 51.54], [-8.26, -8.15, 51.52], [-10.31, -2.58, 50.91], [-8.25, -5.84, 50.29], [-10.31, -8.9, 48.98], [-8.26, -12.18, 48.33], [-10.31, -6.57, 47.75], [-8.26, -3.18, 47.58], [-8.26, -9.75, 47.06], [-8.26, -0.45, 46.5], [-8.26, -7.03, 45.98], [-10.31, -3.63, 45.8], [-10.31, -10.41, 45.23], [-10.31, -1.3, 44.58], [-8.26, -4.45, 43.3], [-10.31, -7.73, 42.65], [-8.26, -2.12, 42.07], [-8.26, -11.11, 41.9], [-10.31, -5.3, 41.38], [-8.26, -8.39, 40.82], [-10.31, -2.58, 40.3], [-10.31, -11.57, 40.12], [-8.26, -5.96, 39.55], [-10.31, -9.24, 38.9], [-2.1, 0.01, 37.64], [-8.09, -3.35, 36.76], [-8.21, -9.93, 36.65], [-10.45, -6.53, 36.23], [-8.21, -0.75, 35.59], [-10.13, -3.88, 35.02], [-10.24, -10.26, 34.86], [-8.25, -7.06, 34.13], [-10.26, -1.43, 33.81], [-8.34, -4.68, 33.03], [-6.2, -0.94, 54.61], [-4.15, -4.32, 54.07], [-16.45, -11.11, 53.24], [-6.22, -7.81, 53.3], [-4.16, -1.9, 52.77], [-6.21, -4.96, 52.21], [-6.2, -11.57, 51.54], [-4.16, -8.15, 51.52], [-6.2, -2.58, 50.91], [-4.15, -5.84, 50.29], [-6.21, -8.9, 48.98], [-16.46, -12.18, 48.33], [-6.21, -6.57, 47.75], [-4.15, -3.18, 47.58], [-16.47, -9.75, 47.06], [-4.16, -0.45, 46.5], [-4.16, -7.03, 45.98], [-6.21, -3.63, 45.8], [-6.21, -10.41, 45.23], [-6.21, -1.3, 44.58], [-4.16, -4.45, 43.3], [-6.21, -7.73, 42.65], [-4.16, -2.12, 42.07], [-16.46, -11.11, 41.9], [-6.21, -5.3, 41.38], [-16.46, -8.39, 40.82], [-6.21, -2.58, 40.3], [-6.21, -11.57, 40.12], [-4.16, -5.96, 39.55], [-6.21, -9.24, 38.9], [-10.31, -0.04, 37.61], [-4.11, -3.3, 36.67], [-16.45, -10.03, 36.5], [-6.08, -6.69, 35.66], [-4.16, -0.68, 35.58], [-6.23, -3.91, 34.8], [-6.23, -10.37, 34.77], [-3.91, -7.14, 33.61], [-6.22, -1.3, 33.71], [-4.26, -4.81, 32.38]], "largest_force_eV_per_A": 0.044}, "notes_on_the_results": {"warnings": ["ZnIn₂Te₄'s bare levels, and so the dipole, are those of its partly filled plane, and may be far from a real surface's. So may the line-up, where the crystals hardly bond."]}, "run_times": ["structure search with the learned potential PET-MAD and D3 (232 atoms): 349 s on 16 vCPUs (AMD EPYC).", "r²SCAN+rVV10 potentials and edges of a bulk crystal in our DFT code, 2 runs (7 to 10 atoms): 6 to 10 s each on 16 vCPUs (AMD EPYC).", "HSE06 band edges of a bulk crystal in our DFT code, 2 runs (7 to 10 atoms): 14 to 19 s each on 16 vCPUs (AMD EPYC).", "r²SCAN+rVV10 relaxation of a slab in our DFT code, 3 runs (112 to 232 atoms): 164 to 663 s each on 16 vCPUs (AMD EPYC).", "r²SCAN+rVV10 single point of a slab in our DFT code, 3 runs (112 to 232 atoms): 194 to 693 s each on 16 vCPUs (Intel Xeon)."]}